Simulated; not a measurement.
{"title": "Electromigration barriers: the Si interstitial in W5Si3", "crystal": {"formula": "W5Si3", "structure": "W5Si3 type", "space group": "I4/mcm (140)", "r²SCAN conventional cell's edges in Å, and its angles": [9.618, 9.618, 4.94, 90.0, 90.0, 90.0]}, "method": "Plane-wave PAW DFT in our DFT code, in a periodic cell of 128 sites, at the perfect crystal's lattice at 0 K, with no spin–orbit coupling or zero-point energy. The learned potential PET-MAD proposed the starting structures, and gives none of the values. Structures and vibrations are r²SCAN's, without spin, with 0.25 eV of Gaussian smearing and k-points about 0.23 Å⁻¹ apart. Energies are single points on an interpolated mesh that is three times as fine, extrapolated from 0.15 eV of smearing to none, each with a search for lower electronic and magnetic states at 0.33 Å⁻¹. PBEsol and RPBE take those structures, scaled to their own volumes of the crystal. The smooth cutoff's middle is 360 eV in r²SCAN and 360 eV in the others. Each energy is corrected to zero pressure, by r²SCAN's stress and bulk modulus. The vibrations of form 2 and form 3 were run separately, in 18 minutes on an H100, and aren't among its listed runs.", "lab_check": "This method missed its lab check. The main method differed from the measured values of 12 energies of vacancies' formation and migration by 12% on average; 5 elements' activation energies of self-diffusion by 3% on average; 5 elements' diffusion coefficients at high temperatures by a factor of 6.9 on average (all too low); 7 tracers' activation energies in compounds by 27% on average (5 too high); and 4 tracers' diffusion coefficients in compounds by a factor of 110 on average (all too low). Those are in Al, Co, Cu, Mo, MoSi2, Ni2Si, Ni3Al, NiAl, TiAl and W, and we found no firm value for Ru, Rh or Ir. Only the compounds' tracers were outside our limits. Compounds were taken as exactly stoichiometric, though a slight excess of one element can move their energies by more than these misses.", "our_tests": "In r²SCAN, in five or six crystals of high symmetry, cells of over twice the size moved 24 single defects' formation energies by 2% on average (0.13 eV at most), and 10 vacancies' barriers by 2% (0.08 eV). One of those cells' 9 searches for an interstitial missed its lowest form, by 0.2 eV. Denser k-points moved such energies by under 1% on average, and prefactors by up to threefold. A second search, on another potential, repeated 20 of 20 defects' barriers, and VASP's single points differed on 13 by under 1% on average (0.04 eV at most). A search can still miss a lower form or route. ", "about": "As this defect travels it carries 1 Si atom with it. A migration barrier is the highest saddle of the lowest route found on which the defect advances without end, over the lowest form that has the same atoms, which needn't lie on that route. How much it carries depends on its number too, so the activation energy adds its formation energy, with atoms taken from or given to the bulk. That is an effective energy at 300 °C, with the chemical potentials that the bulk's single defects set at the exact composition. Rates are from classical harmonic transition-state theory, with the forms in equilibrium with each other, and are poor for barriers under about 0.15 eV. All methods use r²SCAN's vibrations of all the free atoms, in which any mode under 1.0 THz counts as that, but for a saddle's unstable one. Diffusion is that of a walk on the listed hops. A hop with no prefactor of its own takes that of r²SCAN's limiting one, and a form with no vibrations of its own takes the entropy of r²SCAN's lowest. The walk's count of parallel paths can be threefold off. The temperatures stand for a working chip, an accelerated test and the hottest step in making its wiring, at zero pressure. The current's force isn't calculated here. Lengths are in Å, volumes in Å³, charges in e and moments in μB. Bader charges are rough, and are left out where the program found their basins unstable.", "search": {"about": "The potential tried the extra atom's hops, alone and in exchange with a neighbour. The defect could have at most two further misplaced atoms or empty sites, within about 5 Å. It sought no saddle over 7 eV. r²SCAN screened the likely hops by single points, and refined the lowest routes by climbing-image elastic bands.", "on the potential": {"forms": 8, "elastic bands": 210}, "in r²SCAN": {"single points": 12, "relaxations": 4, "elastic bands": 5}}, "effective formation energy of its lowest form, eV": {"r²SCAN": 5.44, "PBEsol": 5.22, "RPBE": 5.08, "spread": "0.36 eV, or 7% of their mean size"}, "supercell": [[9.6182, -9.6182, 0.0], [-9.6182, -9.6182, 0.0], [9.6182, 0.0, -9.881]], "perfect crystal, in r²SCAN": {"Si": {"mean Bader charge": -0.49, "mean Bader volume": 13.1}, "W": {"mean Bader charge": 0.29, "mean Bader volume": 14.98}}, "forms, with energies over each method's lowest": [{"form": 1, "energy, eV": {"r²SCAN": 0.0, "PBEsol": 0.0, "RPBE": 0.0}, "in r²SCAN": {"parts": [{"part": "Si interstitial", "neighbours": {"Si": "2 at 2.24, 1 at 2.65", "W": "2 at 2.27, 2 at 2.55, 2 at 2.77"}, "Bader charge": 0.09, "Bader volume": 10.5}], "structure": {"elements, in order": "Si49W80", "positions": [[4.8234, -14.4441, -3.6877], [4.814, -14.4188, -6.1701], [-1.6114, -6.4382, -4.974], [6.4333, -11.2294, -4.9288], [8.004, -12.8242, -7.4174], [6.4203, -8.0109, -7.4841], [-0.0118, -9.6172, -1.2132], [-0.0207, -9.597, -3.6522], [3.2067, -11.2294, -2.4356], [1.6111, -6.4335, -2.4823], [3.2003, -8.0187, -4.9445], [1.6112, -3.207, -4.9752], [4.8258, -4.8236, -3.7232], [4.8106, -4.8148, -6.1826], [7.992, -6.4251, -4.9263], [6.3795, -1.6137, -4.9458], [7.9235, -3.2351, -7.5295], [6.4272, -17.6161, -7.4227], [4.8089, -4.8088, -8.6458], [4.8148, -14.4288, -1.2281], [-1.6074, -6.4203, 0.0734], [6.4972, -11.2493, 0.0182], [8.0182, -12.8187, -2.4662], [6.438, -8.0071, -2.4367], [9.5715, -9.5868, -1.2976], [9.597, -9.5978, -3.7583], [3.1831, -1.6241, -2.5618], [1.6137, -15.9977, -2.465], [12.8212, -7.9812, -5.0056], [1.6241, -12.8017, -4.8483], [9.6171, -9.6066, -6.1974], [9.6155, -9.6156, -8.6458], [12.8078, -11.2312, -7.4204], [11.2346, -6.3848, -7.3955], [3.206, -8.0044, 0.0068], [1.6451, -3.2929, -0.5341], [4.785, -14.4033, -8.6459], [4.8004, -4.8141, -1.2408], [-1.6205, -16.0453, 0.0118], [-3.2338, -11.2346, -0.0152], [-1.6373, -12.8212, -2.4052], [-3.1931, -7.9921, -2.4847], [-0.0316, -9.5713, -6.1133], [0.0719, -9.6898, -8.6458], [3.2916, -11.2634, -6.8764], [1.631, -6.4969, -7.4292], [-6.3831, -7.9226, 0.1181], [1.6129, -12.8078, 0.0096], [1.9461, -1.9465, 1.2345], [4.1413, -12.3038, -4.8178], [10.3415, -11.769, -7.4276], [4.885, -9.5602, -6.149], [9.628, -14.445, -6.1919], [6.9653, -13.7066, -4.9494], [7.4711, -10.3325, -7.4043], [8.8773, -11.7746, -4.9902], [2.1266, -10.3088, -4.807], [12.2636, -13.7099, -7.415], [5.5629, -12.2747, -7.4072], [-0.7314, -7.4727, -2.473], [5.5395, -6.9548, -4.9205], [-0.0137, -4.8248, -3.7306], [4.8246, -9.6049, -3.6804], [2.1562, -8.8773, -2.4203], [2.6595, -5.5713, -4.9885], [4.0884, -6.9655, -2.4616], [-2.6638, -5.5396, -2.4905], [7.4726, -8.8869, -4.9376], [0.7392, -7.4711, -4.9349], [4.0705, -2.665, -4.9661], [0.4335, -11.8129, -6.9688], [14.4292, -9.6119, -6.1869], [9.5656, -4.786, -6.1649], [6.9397, -4.0851, -4.9059], [7.4786, -0.7354, -7.3847], [-0.8246, -11.7533, -4.7228], [11.7675, -10.3532, -5.0036], [2.6783, -13.6587, -7.3839], [5.5166, -2.6526, -7.4116], [4.0918, -12.2635, 0.0044], [0.6902, -2.1271, -2.6034], [4.8266, -9.6283, -1.219], [-0.0582, -4.8852, -1.2621], [-2.6515, -4.0998, -0.0115], [7.471, -10.3576, -2.4757], [-0.5353, -2.1562, 0.0233], [2.1506, -10.3417, 0.017], [2.6854, -4.1414, -2.5931], [5.5709, -12.2778, -2.4224], [8.8958, -7.446, -2.4839], [5.54, -16.5651, -4.9616], [-0.0202, -14.4211, -3.6942], [-4.8155, -9.5983, -3.7166], [2.135, -18.4119, -2.6879], [2.6503, -15.1416, -4.9307], [4.0852, -16.5579, -2.5048], [6.9468, -5.5401, -2.4492], [-2.1724, -8.896, -4.9267], [10.3406, -7.4429, -4.9684], [8.9034, -7.4549, -7.4252], [5.5452, -6.958, 0.0062], [9.6977, -4.7472, -8.6623], [14.4391, -9.6261, -8.6445], [11.7706, -8.873, -7.4286], [2.6567, -5.5636, -0.0037], [13.6899, -6.9421, -7.4213], [6.9589, -5.5504, -7.4046], [7.4983, -8.9052, 0.0287], [0.7141, -7.4712, -0.0062], [-5.5782, -12.2966, -0.027], [0.7346, -11.7677, -2.4069], [-4.8322, -9.5655, -1.246], [-0.0064, -14.4292, -1.2239], [-2.6763, -13.6898, 0.0104], [-2.1756, -10.3407, -2.4421], [-0.7454, -11.7705, 0.0181], [-7.4235, -10.0504, -0.4416], [2.6649, -13.6887, -2.4447], [-4.095, -12.2686, -2.4802], [8.9053, -17.1164, -7.4395], [-4.0678, -6.9588, -0.0059], [9.626, -14.4389, -8.6473], [4.7468, -9.6975, -8.6297], [2.1562, -9.0821, -7.4337], [2.6525, -15.1344, 0.0009], [4.0996, -6.9666, -7.3994], [6.9577, -15.1635, -7.4171], [-2.1633, -8.9035, 0.0148], [0.7354, -17.0966, -0.0261]]}}}, {"form": 2, "energy, eV": {"r²SCAN": 0.11, "PBEsol": 0.07, "RPBE": 0.13}, "in r²SCAN": {"parts": [{"part": "Si interstitial", "neighbours": {"Si": "1 at 2.09, 1 at 2.52", "W": "2 at 2.31, 1 at 2.52, 2 at 2.58, 2 at 2.69"}}], "dumbbell": "Si and Si share Si's site, 2.09 Å apart along about ⟨001⟩.", "other atoms far off any site, with that distance": [["Si", 1.07]], "its vibrations' entropy over form 1's, with thermal expansion, in k": 3.1, "its share of these defects at 300 °C": 0.48}}, {"form": 3, "energy, eV": {"r²SCAN": 0.12, "PBEsol": 0.1, "RPBE": 0.02}, "in r²SCAN": {"parts": [{"part": "Si interstitial", "neighbours": {"Si": "1 at 2.29, 2 at 2.75", "W": "1 at 2.33, 2 at 2.42, 1 at 2.56, 1 at 2.60, 2 at 2.66"}}], "dumbbell": "Si and W share W's site, 2.33 Å apart along about ⟨110⟩.", "other atoms far off any site, with that distance": [["W", 1.21], ["Si", 0.75], ["Si", 0.64]], "its vibrations' entropy over form 1's, with thermal expansion, in k": 1.5, "its share of these defects at 300 °C": 0.14}}], "hops, with energies likewise": [{"hop": 1, "from form": 1, "to form": 2, "moves": ["Si goes 1.11 Å"], "saddle, eV": {"r²SCAN": 0.1, "PBEsol": 0.07, "RPBE": 0.1}, "r²SCAN Vineyard prefactor from form 1, THz": 5.1}, {"hop": 2, "from form": 3, "to form": 2, "moves": ["Si goes 1.42 Å along about ⟨221⟩", "W goes 1.22 Å along about ⟨110⟩, from off the sites to W's site"], "saddle, eV": {"r²SCAN": 0.46, "PBEsol": 0.39, "RPBE": 0.35}, "note": "To within 0.15 Å, its saddle is also that of hop 3, and they share its rate in the diffusion."}, {"hop": 3, "from form": 3, "to form": 1, "moves": ["Si goes 1.31 Å along about ⟨112⟩, from off the sites to Si's site", "Si goes 1.26 Å, from Si's site to off the sites", "W goes 1.12 Å along about ⟨110⟩, from off the sites to W's site"], "saddle, eV": {"r²SCAN": 0.46, "PBEsol": 0.39, "RPBE": 0.35}, "note": "To within 0.15 Å, its saddle is also that of hop 2, and they share its rate in the diffusion."}, {"hop": 4, "from form": 3, "to form": 3, "moves": ["W goes 1.72 Å along about ⟨010⟩", "Si goes 1.59 Å along about ⟨010⟩"], "saddle, eV": {"r²SCAN": 1.45, "PBEsol": 1.36, "RPBE": 1.2}, "r²SCAN Vineyard prefactor from form 1, THz": 14.0}], "directions": {"in the basal plane": {"the hops in one period of r²SCAN's route, each in some orientation and sense": [4, 4, 2, 1, 3], "limiting hop": {"r²SCAN": 4, "PBEsol": 4, "RPBE": 4}, "migration barrier, eV": {"r²SCAN": 1.45, "PBEsol": 1.36, "RPBE": 1.2, "spread": "0.25 eV, or 19% of their mean size"}, "activation energy, with its formation, eV": {"r²SCAN": 6.88, "PBEsol": 6.58, "RPBE": 6.28, "spread": "0.61 eV, or 9% of their mean size"}, "r²SCAN migration volume": 4.5, "rates": {"r²SCAN unstable mode, i THz": 2.4, "r²SCAN Vineyard prefactor from form 1, in the fixed cell, THz": 14.0, "prefactor with thermal expansion, as used, THz": 100.0, "log10 of the passages over one such saddle each way, per second, over the number of defects in the lowest form": {"100 °C": {"r²SCAN": -5.6, "PBEsol": -4.4, "RPBE": -2.2, "spread": 3.4}, "300 °C": {"r²SCAN": 1.3, "PBEsol": 2.1, "RPBE": 3.5, "spread": 2.2}, "400 °C": {"r²SCAN": 3.2, "PBEsol": 3.8, "RPBE": 5.0, "spread": 1.8}}}, "log10 of the defect's own diffusion coefficient at 300 °C, in cm²/s": {"r²SCAN": -14.1, "PBEsol": -13.5, "RPBE": -12.1}, "limiting saddle, in r²SCAN": {"moving atoms": [{"element": "W", "off the straight line": 0.16, "neighbours": {"Si": "1 at 2.20, 2 at 2.45", "W": "2 at 2.46, 2 at 2.62, 2 at 2.93"}, "Bader charge": -0.6, "Bader volume": 15.7}, {"element": "Si", "off the straight line": 0.4, "neighbours": {"W": "1 at 2.20, 2 at 2.32, 2 at 2.67, 2 at 2.82", "Si": "2 at 2.40"}, "Bader charge": 0.27, "Bader volume": 10.4}], "structure": {"elements, in order": "Si49W80", "positions": [[4.8033, -14.3652, -3.724], [4.8138, -14.3755, -6.1831], [-1.6324, -6.4198, -4.9477], [6.5543, -11.3166, -4.5621], [8.0202, -12.8135, -7.3719], [6.5547, -7.9196, -7.7901], [0.0022, -9.635, -1.2353], [-0.1212, -9.595, -3.6555], [3.1788, -11.2171, -2.5318], [1.6148, -6.4164, -2.4632], [3.0837, -7.8982, -4.5901], [1.6346, -3.1996, -4.9559], [4.8096, -4.8312, -3.7], [4.8138, -4.8608, -6.1681], [8.0201, -6.423, -4.9796], [6.4099, -1.6236, -4.9429], [7.9858, -3.1985, -7.4035], [6.4098, -17.6128, -7.4083], [4.8033, -4.8711, -8.6272], [4.7939, -14.4274, -1.2352], [-1.6289, -6.4192, -0.0075], [6.4158, -11.2386, -0.01], [7.9893, -12.8174, -2.4631], [6.4258, -8.0179, -2.4751], [9.6204, -9.6015, -1.2349], [9.7441, -9.637, -3.6593], [3.1993, -1.6168, -2.4776], [1.6249, -16.0275, -2.4817], [12.8323, -7.9861, -4.9364], [1.6478, -12.7736, -4.9635], [9.6811, -9.6182, -6.1755], [9.744, -9.5993, -8.6917], [12.8323, -11.2504, -7.4147], [11.2529, -6.4185, -7.3952], [3.1992, -8.0014, 0.0074], [1.6147, -3.2019, -0.0069], [4.8097, -14.405, -8.6511], [4.834, -4.8091, -1.2351], [-1.6151, -16.0315, 0.0075], [-3.1922, -11.2185, 0.0052], [-1.6151, -12.8234, -2.4777], [-3.2023, -7.9979, -2.4603], [-0.0672, -9.6182, -6.1756], [-0.1212, -9.6414, -8.6957], [3.0836, -11.3383, -7.7608], [1.6478, -6.4629, -7.3875], [-6.4395, -8.0194, 0.0614], [1.6248, -12.8271, 0.0116], [3.6183, -9.6181, -6.1758], [4.1712, -12.1503, -5.0539], [10.3791, -11.7791, -7.4245], [9.6319, -14.4441, -6.1748], [6.9844, -13.7212, -4.9454], [7.6812, -10.3412, -7.6224], [8.98, -11.7677, -4.9131], [1.9242, -10.2851, -4.7408], [12.3007, -13.7368, -7.4137], [5.5294, -12.2456, -7.437], [-0.743, -7.4398, -2.4605], [5.529, -6.9904, -4.914], [0.001, -4.8111, -3.7009], [4.7742, -9.5672, -3.7747], [2.098, -8.8733, -2.3659], [2.6454, -5.5097, -4.9288], [4.0943, -6.9418, -2.4079], [-2.6746, -5.5245, -2.4711], [7.681, -8.8954, -4.7277], [0.6523, -7.4802, -4.927], [4.0942, -2.6787, -4.942], [0.6521, -11.7562, -7.4244], [14.43, -9.6182, -6.1756], [9.632, -4.7923, -6.1764], [6.9439, -4.0984, -4.9304], [7.414, -0.7384, -7.4053], [-0.7534, -11.7784, -4.9283], [11.8232, -10.3542, -4.9473], [2.6454, -13.7266, -7.4225], [5.5241, -2.6914, -7.4141], [4.0883, -12.2979, 0.0244], [0.7366, -2.1808, -2.4584], [4.7952, -9.6288, -1.2684], [-0.0068, -4.809, -1.2351], [-2.6747, -4.0937, 0.0009], [7.526, -10.3455, -2.3864], [-0.7431, -2.1785, -0.0098], [2.1911, -10.3763, -0.0013], [2.6652, -4.0893, -2.4653], [5.4996, -12.2804, -2.4352], [8.9082, -7.4488, -2.4464], [5.5242, -16.5449, -4.9371], [0.0093, -14.4186, -3.7095], [-4.8055, -9.6168, -3.6896], [2.1912, -18.4785, -2.4689], [2.6825, -15.1178, -4.9375], [4.0885, -16.5569, -2.4947], [6.9714, -5.5407, -2.4742], [-2.2042, -8.8799, -4.946], [10.3792, -7.4572, -4.927], [8.9802, -7.4686, -7.4376], [5.5361, -6.9543, 0.0182], [9.619, -4.8073, -8.6503], [14.4309, -9.6197, -8.6616], [11.8232, -8.8823, -7.4039], [2.6653, -5.5289, -0.0048], [13.7124, -6.9394, -7.4092], [6.9844, -5.5151, -7.4057], [7.4314, -8.8655, -0.0009], [0.7366, -7.4373, -0.012], [-5.5239, -12.2946, -0.0621], [0.7211, -11.7848, -2.4478], [-4.8229, -9.6076, -1.2018], [0.0088, -14.4273, -1.2351], [-2.6468, -13.6961, 0.0038], [-2.1868, -10.371, -2.4694], [-0.7104, -11.7876, -0.0238], [-7.5201, -10.3632, -0.1045], [2.6604, -13.6938, -2.4774], [-4.0821, -12.2822, -2.4882], [8.8647, -17.0763, -7.4229], [-4.1186, -6.9561, -0.0351], [9.6276, -14.4362, -8.6416], [4.7742, -9.6693, -8.5766], [1.9241, -8.9514, -7.6103], [2.6603, -15.161, 0.0072], [4.1712, -7.086, -7.2978], [6.9439, -15.138, -7.4208], [-2.092, -8.8911, -0.0838], [0.721, -17.0698, -0.0224], [5.8227, -9.6174, -6.1757]]}}}, "along c": {"the hops in one period of r²SCAN's route, each in some orientation and sense": [1, 1, 1, 1], "limiting hop": {"r²SCAN": 1, "PBEsol": 1, "RPBE": 1}, "migration barrier, eV": {"r²SCAN": 0.1, "PBEsol": 0.07, "RPBE": 0.1, "spread": "0.03 eV, or 36% of their mean size"}, "activation energy, with its formation, eV": {"r²SCAN": 5.53, "PBEsol": 5.29, "RPBE": 5.18, "spread": "0.35 eV, or 7% of their mean size"}, "r²SCAN migration volume": -0.6, "rates": {"r²SCAN unstable mode, i THz": 0.8, "r²SCAN Vineyard prefactor from form 1, in the fixed cell, THz": 5.1, "prefactor with thermal expansion, as used, THz": 3.9, "log10 of the passages over one such saddle each way, per second, over the number of defects in the lowest form": {"100 °C": {"r²SCAN": 11.3, "PBEsol": 11.7, "RPBE": 11.3, "spread": 0.4}, "300 °C": {"r²SCAN": 11.7, "PBEsol": 12.0, "RPBE": 11.7, "spread": 0.3}, "400 °C": {"r²SCAN": 11.9, "PBEsol": 12.1, "RPBE": 11.9, "spread": 0.2}}}, "log10 of the defect's own diffusion coefficient at 300 °C, in cm²/s": {"r²SCAN": -4.2, "PBEsol": -4.1, "RPBE": -4.4}, "limiting saddle, in r²SCAN": {"moving atoms": [{"element": "Si", "off the straight line": 0.05, "neighbours": {"Si": "1 at 2.11, 1 at 2.40", "W": "1 at 2.28, 1 at 2.35, 1 at 2.47, 1 at 2.53, 1 at 2.62, 1 at 2.65"}}], "structure": {"elements, in order": "Si49W80", "positions": [[4.8426, -14.4905, -3.6562], [4.8207, -14.4173, -6.1612], [-1.6142, -6.4355, -4.9648], [6.4435, -11.2237, -4.9204], [7.9631, -12.8142, -7.4122], [6.4032, -8.0239, -7.4901], [-0.0184, -9.6207, -1.2071], [-0.0537, -9.5898, -3.6477], [3.1979, -11.2287, -2.4254], [1.6067, -6.4121, -2.4695], [3.2004, -8.0, -4.9308], [1.6069, -3.208, -4.9651], [4.8098, -4.8212, -3.7339], [4.8082, -4.8204, -6.1856], [8.005, -6.4163, -4.947], [6.4163, -1.6121, -4.9599], [7.9724, -3.2141, -7.4514], [6.4293, -17.6169, -7.4171], [4.8036, -4.8193, -8.6368], [4.8078, -14.4462, -1.2067], [-1.611, -6.4233, 0.0484], [6.4523, -11.2354, 0.0329], [8.0222, -12.8143, -2.4634], [6.4337, -7.9986, -2.4448], [9.5281, -9.5755, -1.3029], [9.5957, -9.6065, -3.7548], [3.1962, -1.6255, -2.554], [1.614, -16.0059, -2.4735], [12.8214, -7.9878, -4.9969], [1.6451, -12.7912, -4.8566], [9.6103, -9.6118, -6.1946], [9.6116, -9.6195, -8.6419], [12.806, -11.2353, -7.4148], [11.2328, -6.398, -7.4139], [3.1964, -7.9915, 0.0243], [1.6131, -3.1868, -0.3068], [4.8058, -14.4076, -8.6581], [4.8282, -4.8572, -1.2796], [-1.6199, -16.0435, 0.0092], [-3.2088, -11.2327, 0.0017], [-1.6078, -12.8173, -2.4558], [-3.1951, -7.9998, -2.4803], [-0.0068, -9.5944, -6.1436], [0.0482, -9.6773, -8.6678], [3.1856, -11.3041, -6.489], [1.6229, -6.4935, -7.4247], [-6.4088, -7.9689, 0.0403], [1.6058, -12.8165, 0.0102], [2.6528, -1.7931, 1.3539], [4.2118, -12.3537, -4.6821], [10.3303, -11.7757, -7.4217], [4.8741, -9.5666, -6.1433], [9.6175, -14.4414, -6.1901], [6.9661, -13.715, -4.9401], [7.458, -10.3346, -7.4026], [8.8782, -11.777, -4.9721], [2.0791, -10.2501, -4.6999], [12.2635, -13.715, -7.4141], [5.467, -12.2458, -7.418], [-0.7332, -7.4636, -2.451], [5.5452, -6.9514, -4.9272], [-0.0167, -4.8242, -3.7196], [4.8236, -9.6005, -3.6685], [2.1433, -8.8459, -2.3686], [2.6521, -5.5567, -4.9662], [4.0752, -6.9662, -2.4649], [-2.6527, -5.5398, -2.4521], [7.472, -8.8764, -4.9404], [0.7222, -7.4696, -4.9346], [4.0741, -2.6611, -4.9744], [0.6029, -11.7816, -7.1963], [14.4316, -9.6176, -6.1841], [9.6148, -4.7919, -6.1729], [6.9614, -4.0846, -4.946], [7.4787, -0.7339, -7.401], [-0.7505, -11.7617, -4.85], [11.7674, -10.3548, -4.9938], [2.6865, -13.6719, -7.4016], [5.5363, -2.6612, -7.4105], [4.0776, -12.2756, 0.0236], [0.7071, -2.133, -2.567], [4.81, -9.6227, -1.213], [-0.0297, -4.8398, -1.2489], [-2.6533, -4.0996, 0.0148], [7.4557, -10.3552, -2.4756], [-0.6814, -2.1359, -0.0157], [2.1498, -10.3486, 0.0229], [2.6631, -4.1088, -2.5373], [5.584, -12.2842, -2.3597], [8.9002, -7.4437, -2.5016], [5.5434, -16.5803, -4.9574], [-0.0008, -14.4187, -3.7064], [-4.8132, -9.6102, -3.7193], [2.1397, -18.427, -2.6647], [2.6674, -15.1437, -4.9247], [4.0769, -16.5817, -2.4844], [6.963, -5.5322, -2.4846], [-2.163, -8.892, -4.9402], [10.3428, -7.4454, -4.9757], [8.8877, -7.4557, -7.424], [5.5376, -6.9627, 0.0076], [9.6723, -4.7459, -8.6581], [14.4292, -9.6202, -8.6383], [11.7653, -8.8723, -7.4215], [2.655, -5.5262, -0.0108], [13.6992, -6.9468, -7.4192], [6.9656, -5.5526, -7.4111], [7.4695, -8.886, 0.0235], [0.7163, -7.4597, 0.0111], [-5.4712, -12.353, -0.1984], [0.7267, -11.7667, -2.4199], [-4.8137, -9.5977, -1.249], [-0.0091, -14.4326, -1.2304], [-2.666, -13.7023, -0.0042], [-2.169, -10.3505, -2.4669], [-0.7442, -11.777, 0.014], [-7.5204, -10.1345, -0.4457], [2.6676, -13.6978, -2.4312], [-4.0491, -12.2787, -2.5592], [8.9043, -17.1171, -7.4301], [-4.0882, -6.9795, 0.018], [9.6142, -14.4368, -8.6433], [4.6959, -9.7341, -8.6234], [2.1785, -9.0705, -7.44], [2.6454, -15.1553, 0.0089], [4.0884, -6.9772, -7.3999], [6.954, -15.1538, -7.4135], [-2.1678, -8.9083, 0.0166], [0.7202, -17.0995, -0.0131]]}}}}, "for reference, copper's vacancy, calculated alike": {"migration barrier, eV": {"r²SCAN": 0.81, "PBEsol": 0.82, "RPBE": 0.69}, "activation energy, with its formation, eV": {"r²SCAN": 1.96, "PBEsol": 2.07, "RPBE": 1.68}}, "run_times": ["r²SCAN relaxation of the crystal, and its stresses in each functional, in our DFT code (16 atoms): 306 s on 16 vCPUs (AMD EPYC).", "r²SCAN relaxation in our DFT code, 4 runs (128 to 129 atoms): 7 to 11 s each on one H200.", "r²SCAN single point, with a search for lower electronic states, in our DFT code, 3 runs (128 to 129 atoms): 19 to 20 s each on one H200.", "PBEsol single point, with a search for lower electronic states, in our DFT code, 3 runs (128 to 129 atoms): 13 to 14 s each on one H200.", "RPBE single point, with a search for lower electronic states, in our DFT code, 3 runs (128 to 129 atoms): 14 to 15 s each on one H200.", "r²SCAN vibrations in our DFT code, 2 runs (128 atoms): 17 to 18 s each on one H200.", "search for forms and paths on a learned potential (129 atoms): 3,160 s on 16 vCPUs (AMD EPYC).", "r²SCAN single points on proposed structures in our DFT code, 2 runs (129 atoms): 691 to 701 s each on 16 vCPUs (Intel Xeon).", "r²SCAN climbing-image elastic band in our DFT code, 5 runs (129 atoms): 25 to 34 s each on one H100.", "r²SCAN relaxation in our DFT code (129 atoms): 10 s on one H100.", "r²SCAN single point, with a search for lower electronic states, in our DFT code, 5 runs (129 atoms): 21 to 23 s each on one H100.", "PBEsol single point, with a search for lower electronic states, in our DFT code, 5 runs (129 atoms): 16 to 25 s each on one H100.", "RPBE single point, with a search for lower electronic states, in our DFT code, 5 runs (129 atoms): 16 to 20 s each on one H100.", "r²SCAN vibrations, for some of the atoms, in our DFT code, 19 runs (129 atoms): 109 to 131 s each on one H100."]}